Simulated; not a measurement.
{"series": "Single impacts of Ar on bare monoclinic HfO₂(-111), along the normal, aimed at point 2 of an evenly scattered sequence", "what_changes": "the impact's energy", "about": "These values are gathered from the members' own records, and the series may have further members that aren't given here. A pair of members is compared in the methods that have both. The methods disagree on it if two put it in opposite orders, each by more than any stated margin, and it's otherwise too close to tell if one is within that margin. Signs are counted likewise. A percentage is null where the mean size is within the margin. Agreement between methods doesn't show that they're right.", "quantities": [{"quantity": "the share of its energy that the projectile takes away, in %", "methods_and_checks": ["Each value is from one trajectory of a neutral atom into a slab at rest, by Born–Oppenheimer dynamics in VASP in the functional that is named. It hasn't been checked against measurements. The periodic cells are small, which can change what leaves and the damage. Such cells were tested against much larger ones with Ar, on a learned potential. Where either cell lost an atom off its top, both lost as many in about 70%. The counts of broken bonds differed by 28% of their mean. Bonds are judged by distance."], "members": [{"member": "25 eV", "note": "In r²SCAN: The Ar is reflected, and keeps 1.84 eV (7.4% of its energy). Nothing else leaves within 229 fs. No bond is left broken or new.", "r²SCAN": 7.4}, {"member": "50 eV", "note": "In r²SCAN: The Ar is reflected, and keeps 3.86 eV (7.7% of its energy). Nothing else leaves within 454 fs. Once relaxed, atoms of the slab that have moved by over 1 Å: 3 O (the deepest began 3.1 Å beneath the host's top), of which 1 took a like atom's place. The furthest move is 2.86 Å. Bonds between its remaining atoms that are broken: 5 Hf–O. New ones: 4 Hf–O (2.03 to 2.39 Å).", "r²SCAN": 7.7}]}, {"quantity": "the projectile's greatest depth beneath the host's highest atom, in Å", "methods_and_checks": ["Each value is from one trajectory of a neutral atom into a slab at rest, by Born–Oppenheimer dynamics in VASP in the functional that is named. It hasn't been checked against measurements."], "members": [{"member": "25 eV", "r²SCAN": 0.43}, {"member": "50 eV", "r²SCAN": 2.84}]}, {"quantity": "the greatest kinetic energy of any of the slab's atoms, in eV", "methods_and_checks": ["Each value is from one trajectory of a neutral atom into a slab at rest, by Born–Oppenheimer dynamics in VASP in the functional that is named. It hasn't been checked against measurements."], "members": [{"member": "25 eV", "r²SCAN": 7.48}, {"member": "50 eV", "r²SCAN": 13.49}]}, {"quantity": "the potential energy at the step with the greatest force on the projectile, in eV", "methods_and_checks": ["Single points in VASP on structures from one r²SCAN trajectory for each member, counted from the slab at rest and the projectile far away. All the methods share those structures, and what an impact leaves is partly chance, so their agreement doesn't make a jump between members a trend. No such energy has been checked against a measurement."], "members": [{"member": "25 eV", "r²SCAN": 14.16, "r²SCAN+rVV10": 13.9, "PBEsol": 13.29, "RPBE": 14.91, "HSE06": 14.33}, {"member": "50 eV", "r²SCAN": 22.6, "r²SCAN+rVV10": 22.34, "PBEsol": 21.42, "RPBE": 23.42}], "agreement": {"margin": 0.2, "all methods": {"on_each_member's_sign": {"agree": 2, "disagree": 0}, "on_each_pair's_order": {"agree": 1, "disagree": 0}}, "r²SCAN+rVV10 against r²SCAN": {"on_each_member's_sign": {"agree": 2, "disagree": 0}, "on_each_pair's_order": {"agree": 1, "disagree": 0}, "mean_difference": -0.26, "mean_absolute_difference_as_percent_of_the_mean_size": 1.4, "mean_absolute_difference_in_changes_between_members_as_percent_of_their_mean_size": 0.0}, "PBEsol against r²SCAN": {"on_each_member's_sign": {"agree": 2, "disagree": 0}, "on_each_pair's_order": {"agree": 1, "disagree": 0}, "mean_difference": -1.03, "mean_absolute_difference_as_percent_of_the_mean_size": 5.6, "mean_absolute_difference_in_changes_between_members_as_percent_of_their_mean_size": 3.7}, "RPBE against r²SCAN": {"on_each_member's_sign": {"agree": 2, "disagree": 0}, "on_each_pair's_order": {"agree": 1, "disagree": 0}, "mean_difference": 0.785, "mean_absolute_difference_as_percent_of_the_mean_size": 4.3, "mean_absolute_difference_in_changes_between_members_as_percent_of_their_mean_size": 0.8}}}]}